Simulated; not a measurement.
{"series": "Core-level shifts of the host's atoms around a guest on a site of Si next to Mg on a site of Si in β-Si₃N₄", "what_changes": "the guest and the charge, and with them at times the shape or the kind of site", "about": "These values are gathered from the members' own records, and the series may have further members that aren't given here. A pair of members is compared in the methods that have both. The methods disagree on it if two put it in opposite orders, each by more than any stated margin, and it's otherwise too close to tell if one is within that margin. Signs are counted likewise. A percentage is null where the mean size is within the margin. Agreement between methods doesn't show that they're right.", "quantities": [{"quantity": "the N 1s shift of any N that is bonded to H, or else of the defect's own N, or else of the one whose bonds it changes most, or if our count of bonds finds none, of the one within 5.5 Å that has the largest initial-state shift, against its own site in the perfect crystal (or, if it's on none, the mean of the sites), in eV", "methods_and_checks": ["Each is a ΔSCF shift in VASP, with a whole core hole, on r²SCAN's structure in a cell of 168 sites, and is positive for a higher binding energy. A small v is a vacancy. This method missed its lab check: r²SCAN's shifts of hosts' atoms were a mean 56% off those measured for the same bonds at surfaces, at interfaces and in films, mostly too large at charged defects and too small at neutral ones, and its shifts of guests were 89% off. That of Si–H in silicon had the wrong sign, and no metal's line was checked."], "members": [{"member": "C_Si–Mg_Si(-2)", "note": "The N is on or near a site of its own, 1.3 Å from the nearest part of the defect, and has 1 C at 1.32 Å, 1 Si at 1.72 Å and 1 Mg at 2.02 Å.", "r²SCAN": -1.06, "HSE06": -1.08, "PBEsol": -1.09}, {"member": "C_Si–Mg_Si(0)", "note": "The N is on or near a site of its own, 1.3 Å from the nearest part of the defect, and has 1 C at 1.32 Å, 1 Si at 1.73 Å and 1 Mg at 2.00 Å. Another N's initial-state shift in r²SCAN is the other way, +1.95 eV against this one's -0.10.", "r²SCAN": -0.16, "HSE06": -0.17, "PBEsol": -0.19}, {"member": "Hf_Si–Mg_Si(-2)", "note": "The N is on or near a site of its own, 1.9 Å from the nearest part of the defect, and has 1 Si at 1.62 Å, 1 Hf at 1.89 Å and 1 Mg at 1.93 Å.", "r²SCAN": -3.27, "HSE06": -3.29, "PBEsol": -3.13}, {"member": "Hf_Si–Mg_Si(0)", "note": "The N is on or near a site of its own, 1.9 Å from the nearest part of the defect, and has 1 Si at 1.65 Å, 1 Hf at 1.87 Å and 1 Mg at 1.92 Å. Another N's initial-state shift in r²SCAN is the other way, +2.70 eV against this one's -1.69.", "r²SCAN": -2.08, "HSE06": -2.09, "PBEsol": -1.96}, {"member": "Mg_Si–Mg_Si(-2)", "note": "The N is on or near a site of its own, 2.0 Å from the nearest part of the defect, and has 1 N at 1.58 Å, 1 Si at 1.76 Å and 2 Mg at 2.03 to 2.04 Å. Another N's initial-state shift in r²SCAN is the other way, +2.22 eV against this one's -0.08.", "r²SCAN": -0.29, "HSE06": -0.22, "PBEsol": -0.29}], "agreement": {"margin": 0.1, "all methods": {"on_each_member's_sign": {"agree": 5, "disagree": 0}, "on_each_pair's_order": {"agree": 9, "disagree": 0, "too_close_to_tell": 1}}, "HSE06 against r²SCAN": {"on_each_member's_sign": {"agree": 5, "disagree": 0}, "on_each_pair's_order": {"agree": 9, "disagree": 0, "too_close_to_tell": 1}, "mean_difference": 0.002, "mean_absolute_difference_as_percent_of_the_mean_size": 1.9, "mean_absolute_difference_in_changes_between_members_as_percent_of_their_mean_size": 2.4}, "PBEsol against r²SCAN": {"on_each_member's_sign": {"agree": 5, "disagree": 0}, "on_each_pair's_order": {"agree": 9, "disagree": 0, "too_close_to_tell": 1}, "mean_difference": 0.04, "mean_absolute_difference_as_percent_of_the_mean_size": 4.7, "mean_absolute_difference_in_changes_between_members_as_percent_of_their_mean_size": 6.1}}}]}